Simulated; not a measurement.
{"formula": "Y4SiTe3", "space_group": "P2/c", "property": "plasma frequency and Fermi velocity", "method": {"name": "r²SCAN+rVV10", "program": "The DFT code and BoltzTraP2 26.3.1", "known_error": "In our tests on 28 metals, its plasma frequencies missed the measured ones by 13% in the median and were mostly too high, most of all in the magnets Fe and FeSn, at 1.7 and 2.6 times the measured."}, "notes": ["BoltzTraP2 interpolated the bands from 7216 irreducible k-points. The sums over the Fermi surface are at 300 K, without spin–orbit coupling. The plasma frequency is Drude's, unscreened. All electrons are taken to have one mean free path λ, which isn't calculated. Correlations that make electrons heavier are left out."], "caution": "The crystal's structure or ground state is in some doubt; see the notes after the results.", "values": {"plasma_frequency_eV": 3.15, "rms_fermi_velocity_1e5_m_per_s": 5.4, "resistivity_times_mean_free_path_1e-16_ohm_m2": 28.3, "lowest_plasma_frequency_eV": 2.64, "highest_plasma_frequency_eV": 3.84, "resistivity_times_mean_free_path_along_best_axis_1e-16_ohm_m2": 20.1, "resistivity_times_mean_free_path_along_worst_axis_1e-16_ohm_m2": 38.2}, "structure": {"cell": {"a": 7.512, "b": 8.618, "c": 7.384, "beta": 109.3}, "sites": [["Y", "4g", 0.2211, 0.1121, 0.0006], ["Y", "4g", 0.2322, 0.3498, 0.4795], ["Si", "2e", 0, 0.121, 0.25], ["Te", "2e", 0, 0.6202, 0.25], ["Te", "2f", 0.5, 0.3807, 0.25], ["Te", "2f", 0.5, 0.8765, 0.25]], "relaxed_in": "r²SCAN+rVV10", "starting_structure": "a guess, made by putting other elements into another crystal's structure, and relaxing or resizing it with learned potentials"}, "ground_state": {"method": "r²SCAN+rVV10", "program": "dft", "energy_above_hull_meV_per_atom": 1, "magnetic_order": "none"}, "notes_on_the_results": {"notes": ["The plasma frequency is 3.84 eV at 6° from c, 2.85 at 6° from the normal to the bc plane and 2.64 along b, with a root mean square of 3.15. On their own k-mesh, these sums have 0.37 states per eV and atom at the Fermi level.", "The resistivity times λ is 20.1 × 10⁻¹⁶ Ω m² at 5° from c, 33.2 at 5° from the normal to the bc plane and 38.2 along b, with a harmonic mean of 28.3.", "The remaining notes are on the crystal's structure and ground state.", "Learned potentials relaxed some other structures of this formula and put them higher, and DFT didn't calculate them, so one may still be lower."]}, "run_times": {"this_property": ["r²SCAN+rVV10 single point with band energies, 17 runs (16 atoms, 120 k-points): from 29 s (bands at 62 k-points) to 2.9 min (bands at 1,202 k-points) on 16 vCPUs, summing to 23 min.", "BoltzTraP2, band interpolation and Boltzmann transport, 5 runs (16 atoms, 6 bands): from 2 s (62 irreducible k-points) to 38 s (2,604 irreducible k-points) on 4 vCPUs (AMD EPYC), summing to 52 s.", "BoltzTraP2, band interpolation and Boltzmann transport (16 atoms, 6 bands, 7,216 irreducible k-points): 2.0 min on 32 vCPUs (Intel Xeon).", "Together these used 7.2 vCPU-hours."]}}